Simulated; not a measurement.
{"material": "F-43m CdSe(110) on Cmc2₁ K₂S₃(110)", "family": "junctions of semiconductors and insulators", "design": {"substrate": "K2S3", "film": "CdSe F-43m", "fit": 1}, "method": "One abrupt interface between two stoichiometric slabs in vacuum, at 0 K, with the film strained to the substrate. Indices are on the axes of each space group's standard setting. Each crystal was relaxed beforehand in r²SCAN+rVV10 in VASP. The learned potential PET-MAD ranked its faces and endings, and with D3 chose the arrangement, and but for magnetic metals and some other magnets set the film's thinning and inner displacements and each slab's far face, which DFT holds as they are. r²SCAN+rVV10 in our DFT code (PAW, 480 eV, dipole correction) relaxed up to 6 Å on each side of the interface, and the same atoms of each slab alone, for up to three pairs of endings. The values are those of the pair with the highest work of separation less the cost of its two cuts, which is the potential's less what the bare slabs gain in DFT. Band edges are those of the unstrained bulk crystals in HSE06, plus any spin–orbit shift from r²SCAN in VASP, lined up by the atoms' potentials in each slab's middle, and followed to the interface along any field there.", "check_against_measurements": {"summary": "The valence offsets were compared with published measurements on 103 pairs, whatever face was measured, and the conduction offsets on 40, many of them derived from measured gaps. They were 0.91 and 0.93 eV off (root mean square). Half of the valence offsets were within 0.38 eV, but 19 missed by over 1 eV, and the worst by 3.9 eV. Sorted afterwards, those with a face that is said to be made neutral by a partly filled plane, or with a warning of a field, did no better than predicting no change, and those with a gap of over 6 eV were about 1.2 eV off. The work and the dipole are unchecked. About a fifth of the library was added after this comparison: most of its magnets, ordered alloys and semimetals, every crystal of over 24 atoms, and those with Pr, Nd or a noble gas.", "properties": {"valence offset": {"bar": "missed, with a mean error in a change of 0.92 eV, against a bar of 0.35 and 1.76 for predicting no change", "least_change_taken_as_resolved": "0.95 eV"}, "conduction offset": {"bar": "missed, with a mean error in a change of 0.70 eV, against a bar of 0.35 and 1.42 for predicting no change", "least_change_taken_as_resolved": "0.95 eV"}}}, "known_limit": "Our DFT code often warns that a k-mesh, which is shifted off Γ, lacks the crystal's symmetry. For 107 bulk crystals with that warning, the HSE06 gaps were within 0.1 eV of VASP's. Its effect on the slabs is untested.", "warnings": ["Nothing tests how far the two crystals would react in time, or whether this interface could be grown. Other faces, endings or oxygen contents can give very different values."], "substrate": {"formula": "K2S3", "space_group": "Cmc2_1", "lattice_lengths_A": [7.272, 9.871, 7.346], "face": "(110)", "cells_in_the_ending": 1, "outer_planes_before_relaxing": "KS, S at 1.3 Å, KS at 2.0 Å, KS at 3.0 Å", "on_the_relaxed_bare_face": "each element's outermost atom lies at a depth of 0.0 Å for S and 0.1 Å for K", "hse06_gap_eV": 2.37, "r2scan_rvv10_gap_without_spin_orbit_coupling_eV": 1.57, "spin_orbit_coupling_included": false, "bare_ionisation_energy_eV": 4.4, "bare_electron_affinity_eV": 2.03}, "film": {"formula": "CdSe", "space_group": "F-43m", "lattice_lengths_A": [6.111, 6.111, 6.111], "face": "(110)", "cells_in_the_ending": 1, "outer_planes_before_relaxing": "CdSe, CdSe at 2.2 Å", "on_the_relaxed_bare_face": "each element's outermost atom lies at a depth of 0.0 Å for Se and 0.7 Å for Cd", "note": "The lattice lengths are the unstrained crystal's, and the bare levels the strained film's.", "hse06_gap_eV": 1.39, "r2scan_rvv10_gap_without_spin_orbit_coupling_eV": 1.01, "spin_orbit_coupling_included": true, "bare_ionisation_energy_eV": 6.16, "bare_electron_affinity_eV": 4.77}, "fit": "5 cells of CdSe(110) on 3 of K₂S₃(110), with [001] along [1-10], in 135.1 Å² and 230 atoms; the film is strained by +2.0% and +0.3% in the plane and −0.9% along its normal", "values": {"valence_offset_eV": -0.29, "conduction_offset_eV": -1.27, "work_of_separation_J_per_m2": 0.36, "shortest_distance_across_A": 2.63, "interface_dipole_eV": 1.47, "alignment": "staggered (type II), with the lower conduction edge in CdSe and the higher valence edge in K₂S₃"}, "standard_errors": {}, "definitions": {"valence_offset_eV": "The film's valence edge less the substrate's.", "conduction_offset_eV": "The film's conduction edge less the substrate's.", "work_of_separation_J_per_m2": "The energy to part the interface into two relaxed slabs, with the film still strained.", "shortest_distance_across_A": "The shortest distance between an atom of the substrate and one of the film.", "interface_dipole_eV": "How far joining raises the film's levels against the substrate's, from where a common vacuum level puts them."}, "search": ["the learned potential PET-MAD, with D3's dispersion, relaxed 32 placings, and has a work of separation of 0.38 J/m² for this one", "K₂S₃ ends, before relaxing and in one cell of its face, in KS, S at 1.3 Å, KS at 2.0 Å, KS at 3.0 Å", "CdSe ends, before relaxing and in one cell of its face, in CdSe, CdSe at 2.2 Å"], "other_endings": [], "bonding": "shortest distance across 2.63 Å (Cd–S, the film's atom first); contacts within 1.17 times their covalent radii and 0.7 Å of both atoms' shortest: Cd–S 2.2 per nm² at 2.63–2.68 Å, Se–K 3.0 per nm² at 3.07–3.43 Å", "structure": {"cell_A": [[6.13, 0.0, 0.0], [0.0, 22.039, 0.0], [0.0, 0.0, 60.48]], "symbols": "K S S K S S K S S K K S S K S S K S S K K S S K S S K S S K K S S K S S K S S K K S S K S S K S S K K S S K S S K S S K K S S K S S K S S K K S S K S S K S S K K S S K S S K S S K K S S K S S K S S K K S S K S S K S S K K S S K S S K S S K Cd Se Cd Se Cd Se Cd Se Cd Se Cd Se Cd Se Cd Se Cd Se Cd Se Cd Se Cd Se Cd Se Cd Se Cd Se Cd Se Cd Se Cd Se Cd Se Cd Se Cd Se Cd Se Cd Se Cd Se Cd Se Cd Se Cd Se Cd Se Cd Se Cd Se Cd Se Cd Se Cd Se Cd Se Cd Se Cd Se Cd Se Cd Se Cd Se Cd Se Cd Se Cd Se Cd Se Cd Se Cd Se Cd Se Cd Se Cd Se Cd Se Cd Se Cd Se Cd Se Cd Se Cd Se Cd Se", "substrate_atoms": 120, "positions_from_the_learned_potential_A": [[5.37, 0.17, 7.18], [2.32, 0.84, 7.08], [1.28, 2.2, 8.25], [2.0, 5.57, 8.93], [5.08, 4.87, 9.06], [0.63, 1.19, 9.96], [3.71, 2.01, 10.08], [4.52, 6.03, 10.71], [3.16, 4.86, 11.79], [0.1, 3.68, 12.02], [1.27, 0.01, 12.88], [4.37, 1.19, 13.09], [3.02, 2.36, 14.16], [3.82, 5.72, 14.76], [0.78, 4.86, 14.97], [2.39, 1.19, 15.77], [5.48, 2.04, 15.98], [0.16, 6.04, 16.57], [4.94, 4.86, 17.65], [1.91, 3.68, 17.86], [3.09, 0.01, 18.73], [0.05, 1.19, 18.95], [4.83, 2.36, 20.02], [5.64, 5.72, 20.61], [2.6, 4.86, 20.82], [4.21, 1.19, 21.62], [1.17, 2.04, 21.84], [1.98, 6.04, 22.43], [0.63, 4.86, 23.5], [3.72, 3.68, 23.72], [4.88, 0.01, 24.61], [1.83, 1.19, 24.84], [0.45, 2.36, 25.9], [1.27, 5.73, 26.49], [4.33, 4.96, 26.62], [5.94, 1.18, 27.49], [2.87, 1.77, 27.83], [3.73, 6.01, 28.3], [2.63, 4.6, 29.39], [5.66, 3.87, 29.32], [5.37, 7.52, 7.18], [2.32, 8.18, 7.08], [1.28, 9.54, 8.25], [2.0, 12.92, 8.93], [5.08, 12.21, 9.06], [0.63, 8.54, 9.96], [3.71, 9.36, 10.08], [4.52, 13.37, 10.71], [3.16, 12.2, 11.79], [0.1, 11.03, 12.02], [1.27, 7.36, 12.88], [4.37, 8.53, 13.09], [3.02, 9.71, 14.16], [3.82, 13.06, 14.76], [0.78, 12.21, 14.97], [2.39, 8.53, 15.77], [5.48, 9.39, 15.98], [0.16, 13.38, 16.57], [4.94, 12.21, 17.65], [1.91, 11.03, 17.86], [3.09, 7.36, 18.73], [0.05, 8.53, 18.95], [4.83, 9.71, 20.02], [5.64, 13.06, 20.61], [2.6, 12.21, 20.82], [4.21, 8.53, 21.62], [1.17, 9.39, 21.84], [1.98, 13.38, 22.43], [0.63, 12.21, 23.5], [3.72, 11.03, 23.72], [4.88, 7.39, 24.56], [1.84, 8.57, 24.83], [0.45, 9.74, 25.87], [1.29, 13.05, 26.53], [4.33, 12.16, 26.64], [5.93, 8.55, 27.46], [2.85, 9.28, 27.81], [3.94, 13.45, 28.23], [2.67, 12.42, 29.54], [5.63, 11.11, 29.35], [5.37, 14.86, 7.18], [2.32, 15.53, 7.08], [1.28, 16.89, 8.25], [2.0, 20.26, 8.93], [5.08, 19.56, 9.06], [0.63, 15.88, 9.96], [3.71, 16.71, 10.08], [4.52, 20.72, 10.71], [3.16, 19.55, 11.79], [0.1, 18.38, 12.02], [1.27, 14.7, 12.88], [4.37, 15.88, 13.09], [3.02, 17.06, 14.16], [3.82, 20.41, 14.76], [0.78, 19.55, 14.97], [2.39, 15.88, 15.77], [5.48, 16.74, 15.98], [0.16, 20.73, 16.57], [4.94, 19.55, 17.65], [1.91, 18.38, 17.86], [3.09, 14.7, 18.73], [0.05, 15.88, 18.95], [4.83, 17.06, 20.02], [5.64, 20.41, 20.61], [2.6, 19.55, 20.82], [4.21, 15.88, 21.62], [1.17, 16.74, 21.84], [1.98, 20.73, 22.43], [0.63, 19.55, 23.5], [3.72, 18.38, 23.72], [4.9, 14.67, 24.53], [1.86, 15.84, 24.7], [0.5, 17.04, 25.76], [1.28, 20.32, 26.58], [4.37, 19.56, 26.69], [6.01, 15.86, 27.35], [2.96, 16.41, 27.56], [3.72, 20.36, 28.49], [2.66, 18.8, 29.39], [5.7, 18.24, 29.57], [1.93, 0.67, 52.69], [0.75, 2.87, 53.4], [5.45, 2.87, 51.21], [3.96, 0.66, 51.06], [2.37, 0.66, 48.91], [0.87, 2.86, 48.99], [5.47, 2.85, 46.83], [3.97, 0.64, 46.83], [2.41, 0.64, 44.69], [0.91, 2.85, 44.69], [5.47, 2.85, 42.55], [3.97, 0.64, 42.55], [2.41, 0.64, 40.41], [0.91, 2.85, 40.41], [5.47, 2.85, 38.27], [3.97, 0.64, 38.27], [2.34, 0.66, 36.21], [0.88, 2.88, 36.12], [5.43, 2.9, 33.97], [3.99, 0.65, 34.12], [1.97, 0.55, 32.52], [0.88, 2.8, 31.88], [1.93, 5.08, 52.69], [0.75, 7.28, 53.4], [5.45, 7.28, 51.21], [3.96, 5.07, 51.06], [2.37, 5.06, 48.91], [0.87, 7.27, 48.99], [5.47, 7.26, 46.83], [3.97, 5.05, 46.83], [2.41, 5.05, 44.69], [0.91, 7.26, 44.69], [5.47, 7.26, 42.55], [3.97, 5.05, 42.55], [2.41, 5.05, 40.41], [0.91, 7.26, 40.41], [5.47, 7.26, 38.27], [3.97, 5.05, 38.27], [2.41, 5.07, 36.13], [0.87, 7.24, 36.09], [5.51, 7.21, 33.87], [3.92, 5.08, 33.92], [2.19, 5.15, 31.95], [0.73, 7.33, 31.61], [1.93, 9.48, 52.69], [0.75, 11.69, 53.4], [5.45, 11.68, 51.21], [3.96, 9.48, 51.06], [2.37, 9.47, 48.91], [0.87, 11.68, 48.99], [5.47, 11.66, 46.83], [3.97, 9.46, 46.83], [2.41, 9.46, 44.69], [0.91, 11.66, 44.69], [5.47, 11.66, 42.55], [3.97, 9.46, 42.55], [2.41, 9.46, 40.41], [0.91, 11.66, 40.41], [5.47, 11.66, 38.27], [3.97, 9.46, 38.27], [2.36, 9.44, 36.2], [0.93, 11.69, 36.18], [5.33, 11.76, 34.17], [4.0, 9.43, 34.1], [1.95, 9.39, 32.55], [0.75, 11.62, 32.09], [1.93, 13.89, 52.69], [0.75, 16.09, 53.4], [5.45, 16.09, 51.21], [3.96, 13.89, 51.06], [2.37, 13.88, 48.91], [0.87, 16.08, 48.99], [5.47, 16.07, 46.83], [3.97, 13.87, 46.83], [2.41, 13.87, 44.69], [0.91, 16.07, 44.69], [5.47, 16.07, 42.55], [3.97, 13.87, 42.55], [2.41, 13.87, 40.41], [0.91, 16.07, 40.41], [5.47, 16.07, 38.27], [3.97, 13.87, 38.27], [2.41, 13.93, 36.11], [0.85, 16.08, 36.07], [5.61, 16.04, 33.77], [3.92, 13.96, 33.9], [2.24, 13.78, 31.85], [0.96, 16.1, 31.59], [1.93, 18.3, 52.69], [0.75, 20.5, 53.4], [5.45, 20.5, 51.21], [3.96, 18.3, 51.06], [2.37, 18.29, 48.91], [0.87, 20.49, 48.99], [5.47, 20.48, 46.83], [3.97, 18.27, 46.83], [2.41, 18.27, 44.69], [0.91, 20.48, 44.69], [5.47, 20.48, 42.55], [3.97, 18.27, 42.55], [2.41, 18.27, 40.41], [0.91, 20.48, 40.41], [5.47, 20.48, 38.27], [3.97, 18.27, 38.27], [2.43, 18.23, 36.11], [0.93, 20.45, 36.15], [5.43, 20.43, 34.06], [4.0, 18.22, 33.95], [2.22, 18.44, 32.05], [0.63, 20.53, 31.83]], "relaxed_positions_A": [[5.37, 0.17, 7.18], [2.32, 0.84, 7.08], [1.28, 2.2, 8.25], [2.0, 5.57, 8.93], [5.08, 4.87, 9.06], [0.63, 1.19, 9.96], [3.71, 2.01, 10.08], [4.52, 6.03, 10.71], [3.16, 4.86, 11.79], [0.1, 3.68, 12.02], [1.27, 0.01, 12.88], [4.37, 1.19, 13.09], [3.02, 2.36, 14.16], [3.82, 5.72, 14.76], [0.78, 4.86, 14.97], [2.39, 1.19, 15.77], [5.48, 2.04, 15.98], [0.16, 6.04, 16.57], [4.94, 4.86, 17.65], [1.91, 3.68, 17.86], [3.09, 0.01, 18.73], [0.05, 1.19, 18.95], [4.83, 2.36, 20.02], [5.64, 5.72, 20.61], [2.6, 4.86, 20.82], [4.21, 1.19, 21.62], [1.17, 2.04, 21.84], [1.98, 6.04, 22.43], [0.63, 4.86, 23.5], [3.72, 3.68, 23.72], [4.9, 0.01, 24.6], [1.85, 1.18, 24.86], [0.47, 2.36, 25.91], [1.26, 5.74, 26.49], [4.31, 4.94, 26.62], [5.96, 1.15, 27.5], [2.89, 1.77, 27.83], [3.75, 6.02, 28.3], [2.67, 4.59, 29.42], [5.71, 3.85, 29.25], [5.37, 7.52, 7.18], [2.32, 8.18, 7.08], [1.28, 9.54, 8.25], [2.0, 12.92, 8.93], [5.08, 12.21, 9.06], [0.63, 8.54, 9.96], [3.71, 9.36, 10.08], [4.52, 13.37, 10.71], [3.16, 12.2, 11.79], [0.1, 11.03, 12.02], [1.27, 7.36, 12.88], [4.37, 8.53, 13.09], [3.02, 9.71, 14.16], [3.82, 13.06, 14.76], [0.78, 12.21, 14.97], [2.39, 8.53, 15.77], [5.48, 9.39, 15.98], [0.16, 13.38, 16.57], [4.94, 12.21, 17.65], [1.91, 11.03, 17.86], [3.09, 7.36, 18.73], [0.05, 8.53, 18.95], [4.83, 9.71, 20.02], [5.64, 13.06, 20.61], [2.6, 12.21, 20.82], [4.21, 8.53, 21.62], [1.17, 9.39, 21.84], [1.98, 13.38, 22.43], [0.63, 12.21, 23.5], [3.72, 11.03, 23.72], [4.9, 7.4, 24.55], [1.86, 8.56, 24.85], [0.47, 9.74, 25.89], [1.29, 13.07, 26.51], [4.32, 12.17, 26.64], [5.96, 8.53, 27.48], [2.89, 9.28, 27.8], [3.94, 13.47, 28.21], [2.7, 12.41, 29.56], [5.68, 11.15, 29.29], [5.37, 14.86, 7.18], [2.32, 15.53, 7.08], [1.28, 16.89, 8.25], [2.0, 20.26, 8.93], [5.08, 19.56, 9.06], [0.63, 15.88, 9.96], [3.71, 16.71, 10.08], [4.52, 20.72, 10.71], [3.16, 19.55, 11.79], [0.1, 18.38, 12.02], [1.27, 14.7, 12.88], [4.37, 15.88, 13.09], [3.02, 17.06, 14.16], [3.82, 20.41, 14.76], [0.78, 19.55, 14.97], [2.39, 15.88, 15.77], [5.48, 16.74, 15.98], [0.16, 20.73, 16.57], [4.94, 19.55, 17.65], [1.91, 18.38, 17.86], [3.09, 14.7, 18.73], [0.05, 15.88, 18.95], [4.83, 17.06, 20.02], [5.64, 20.41, 20.61], [2.6, 19.55, 20.82], [4.21, 15.88, 21.62], [1.17, 16.74, 21.84], [1.98, 20.73, 22.43], [0.63, 19.55, 23.5], [3.72, 18.38, 23.72], [4.91, 14.68, 24.51], [1.87, 15.84, 24.7], [0.51, 17.03, 25.77], [1.27, 20.33, 26.57], [4.35, 19.53, 26.69], [6.03, 15.82, 27.35], [2.98, 16.44, 27.55], [3.73, 20.37, 28.49], [2.69, 18.79, 29.41], [5.73, 18.21, 29.51], [1.92, 0.68, 52.7], [0.74, 2.88, 53.4], [5.44, 2.88, 51.21], [3.94, 0.67, 51.06], [2.35, 0.66, 48.92], [0.86, 2.87, 49.0], [5.46, 2.86, 46.83], [3.96, 0.65, 46.83], [2.39, 0.65, 44.69], [0.89, 2.86, 44.69], [5.46, 2.86, 42.55], [3.96, 0.65, 42.55], [2.39, 0.65, 40.41], [0.89, 2.86, 40.41], [5.46, 2.86, 38.27], [3.96, 0.65, 38.27], [2.34, 0.67, 36.2], [0.87, 2.88, 36.13], [5.42, 2.9, 33.97], [3.98, 0.65, 34.11], [1.95, 0.56, 32.52], [0.87, 2.81, 31.88], [1.92, 5.08, 52.7], [0.74, 7.29, 53.4], [5.44, 7.29, 51.21], [3.94, 5.08, 51.06], [2.35, 5.07, 48.92], [0.86, 7.28, 49.0], [5.46, 7.26, 46.83], [3.96, 5.06, 46.83], [2.39, 5.06, 44.69], [0.89, 7.26, 44.69], [5.46, 7.26, 42.55], [3.96, 5.06, 42.55], [2.39, 5.06, 40.41], [0.89, 7.26, 40.41], [5.46, 7.26, 38.27], [3.96, 5.06, 38.27], [2.4, 5.07, 36.13], [0.86, 7.24, 36.1], [5.51, 7.22, 33.88], [3.92, 5.09, 33.94], [2.19, 5.14, 31.95], [0.73, 7.32, 31.62], [1.92, 9.49, 52.7], [0.74, 11.7, 53.4], [5.44, 11.69, 51.21], [3.94, 9.49, 51.06], [2.35, 9.48, 48.92], [0.86, 11.68, 49.0], [5.46, 11.67, 46.83], [3.96, 9.47, 46.83], [2.39, 9.47, 44.69], [0.89, 11.67, 44.69], [5.46, 11.67, 42.55], [3.96, 9.47, 42.55], [2.39, 9.47, 40.41], [0.89, 11.67, 40.41], [5.46, 11.67, 38.27], [3.96, 9.47, 38.27], [2.33, 9.45, 36.2], [0.92, 11.7, 36.18], [5.32, 11.75, 34.16], [3.99, 9.42, 34.12], [1.94, 9.39, 32.56], [0.74, 11.61, 32.09], [1.92, 13.9, 52.7], [0.74, 16.1, 53.4], [5.44, 16.1, 51.21], [3.94, 13.9, 51.06], [2.35, 13.89, 48.92], [0.86, 16.09, 49.0], [5.46, 16.08, 46.83], [3.96, 13.88, 46.83], [2.39, 13.88, 44.69], [0.89, 16.08, 44.69], [5.46, 16.08, 42.55], [3.96, 13.88, 42.55], [2.39, 13.88, 40.41], [0.89, 16.08, 40.41], [5.46, 16.08, 38.27], [3.96, 13.88, 38.27], [2.41, 13.94, 36.1], [0.85, 16.08, 36.08], [5.61, 16.04, 33.77], [3.92, 13.96, 33.9], [2.24, 13.77, 31.82], [0.97, 16.1, 31.6], [1.92, 18.31, 52.7], [0.74, 20.51, 53.4], [5.44, 20.51, 51.21], [3.94, 18.31, 51.06], [2.35, 18.3, 48.92], [0.86, 20.5, 49.0], [5.46, 20.49, 46.83], [3.96, 18.28, 46.83], [2.39, 18.28, 44.69], [0.89, 20.49, 44.69], [5.46, 20.49, 42.55], [3.96, 18.28, 42.55], [2.39, 18.28, 40.41], [0.89, 20.49, 40.41], [5.46, 20.49, 38.27], [3.96, 18.28, 38.27], [2.41, 18.23, 36.11], [0.92, 20.46, 36.16], [5.43, 20.43, 34.05], [3.99, 18.22, 33.97], [2.24, 18.44, 32.03], [0.63, 20.53, 31.82]], "largest_force_eV_per_A": 0.036}, "run_times": ["structure search with the learned potential PET-MAD and D3 (230 atoms): 308 s on 16 vCPUs (AMD EPYC).", "r²SCAN+rVV10 potentials and edges of a bulk crystal in our DFT code, 2 runs (2 to 10 atoms): 6 s each on 16 vCPUs (AMD EPYC, Intel Xeon).", "HSE06 band edges of a bulk crystal in our DFT code, 2 runs (2 to 10 atoms): 11 to 12 s each on 16 vCPUs (AMD EPYC, Intel Xeon).", "r²SCAN+rVV10 relaxation of a slab in our DFT code (230 atoms): 1,502 s on 60 vCPUs (Intel Xeon).", "r²SCAN+rVV10 single point of a slab in our DFT code (230 atoms): 758 s on 60 vCPUs (Intel Xeon).", "r²SCAN+rVV10 relaxation of a slab in our DFT code, 2 runs (110 to 120 atoms): 320 to 468 s each on 16 vCPUs (Intel Xeon).", "r²SCAN+rVV10 single point of a slab in our DFT code, 2 runs (110 to 120 atoms): 119 to 240 s each on 16 vCPUs (Intel Xeon)."]}